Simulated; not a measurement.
{"formula": "InNb3S6", "space_group": "P6_3/mcm", "property": "Bader charges", "method": {"name": "r²SCAN, with Bader's analysis of the density", "program": "our DFT code", "known_error": "In our tests on over 100 crystals, our DFT code's and VASP's mean charges of an element differed by 0.01 e in the median, and by about 0.3 e at most, in perchlorates, where our DFT code's match a calculation with all the electrons."}, "notes": ["A Bader charge is not an oxidation state: in a salt it's usually smaller, and in an alloy it also counts how the atoms share the space.", "Our own script averages the atoms' charges, and gives any maximum of the density on a bond between two like atoms of a non-metal or metalloid to those atoms.", "Electrons between the atoms, as in an electride, count as an atom's unless the density has a maximum there."], "values": {"mean_charges_e": {"In": 1.33, "Nb": 1.56, "S": -1.0}, "mean_basin_volumes_Å3": {"In": 17.5, "Nb": 13.3, "S": 23.8}}, "structure": {"cell": {"a": 5.824, "c": 13.608}, "sites": [["In", "2b", 0, 0, 0], ["Nb", "2a", 0, 0, 0.25], ["Nb", "4c", "1/3", "2/3", 0.25], ["S", "12k", 0.3343, 0, 0.1354]], "relaxed_in": "r²SCAN", "starting_structure": "a guess, made by putting other elements into another crystal's structure, and relaxing or resizing it with learned potentials"}, "ground_state": {"method": "r²SCAN", "program": "our DFT code", "energy_above_hull_meV_per_atom": 10, "magnetic_order": "none"}, "run_times": {"this_property": ["Our DFT code, r²SCAN single point with Bader charges (20 atoms, 324 k-points): 20 s on 16 vCPUs (AMD EPYC)."]}}